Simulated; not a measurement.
{"subject": "Segregation of Si to the Σ17 (410)[001] symmetric tilt boundary of Cu (fcc)", "series": ["Guests at the Σ17 (410)[001] symmetric tilt boundary of Cu (fcc), in which the guest changes", "Si at the grain boundaries of Cu (fcc), in which the boundary changes", "Si at the Σ17 (410)[001] symmetric tilt boundary of fcc metals, in which the host changes"], "method": "Plane-wave PAW r²SCAN, at a cutoff of 450 eV, with no spin–orbit coupling, zero-point energy or entropy. The periodic cell has 162 sites and one guest for every 0.79 nm² of the boundary, 9.1 Å from its images. Its size is fixed, and its second boundary, whose atoms are held, is 12.0 Å away. The learned potential PET-MAD proposed forms at the boundary from 64 starts. r²SCAN relaxed 7 of those forms, mostly the likeliest to be lowest. The perfect crystal, in a cell of 108 sites, was searched likewise. The starts had the guest both on sites and in holes, and an atom that it replaces goes to the perfect crystal. A guest beside a vacancy wasn't tried, and a large one may lie lower there. Relaxations ran to 0.015 eV/Å, looser than the program's default, on 4 k-points with a Gaussian smearing of 0.25 eV. Each energy is a single point on 32 k-points, at a smearing of 0.15 eV, with a search for lower electronic states, extrapolated to no smearing. In those the program solves a few k-points and interpolates to the rest, which isn't its default, and the search's trials take a coarser mesh. The other cells' meshes are about as dense. The other methods are such single points on r²SCAN's lowest structures, scaled to their own volume of Cu: PBEsol (360 eV, lengths × 0.9964) and RPBE (360 eV, lengths × 1.0269). Neighbours are an element's atoms up to 1.25 times as far as its nearest. A segregation energy is a form's energy less that of the guest's lowest form in the perfect crystal, so a negative one means that the boundary binds it. Whether the guest would dissolve or precipitate isn't tested.", "known_errors": "In our tests on 14 cases in metals, twice the area moved the lowest segregation energy by 0.04 eV on average (6% of the mean size, and at most 0.20 eV), and the change in the work of separation by 0.05 eV on average (5% of the mean size, and at most 0.39 eV). Harder searches on other potentials found a form over 0.05 eV lower, in the bulk or at the boundary, in none of 40 random cases, and on the faces in 1 of 40.", "lab_check": "This sort missed its lab check, of segregation energies in metals. Differences between guests' enthalpies in one metal were off by 0.43 eV, or 139% of their measured size. The median of three of our higher-energy boundaries stood for a polycrystal. Ours is the lowest site's energy at 0 K, while a measurement is made hot, and averages over many sites.", "clean_boundary": {"method": "r²SCAN", "crystal": "fcc", "sigma": 17, "disorientation_deg": 28.07, "energy_J_m2": 0.984, "excess_volume_A": 0.25, "work_of_separation_J_m2": 2.79, "roomiest_hole_radius_A": 2.03, "roomiest_hole_radius_in_the_bulk_A": 1.79, "repeat_in_coincidence_cells": 1, "found_by": "A search of 1,750 trials on interatomic potentials, ranked by the learned PET-MAD, varied the grains' slide, the boundary's number of atoms and its repeat, at the crystal's composition. r²SCAN relaxed the lowest candidates, and this is the lowest of those that ended soundly, or the simplest that ties with it."}, "in_the_perfect_crystal": [{"form": "in place of Cu", "r²SCAN": {"site_without_the_guest": {"neighbours": "12 Cu at a mean 2.53 Å", "Voronoi_volume_A3": 11.4}, "guest_to_neighbours_A": {"Cu": [2.52, 2.52, 2.52, 2.52, 2.52, 2.52, 2.52, 2.52, 2.52, 2.52, 2.52, 2.52]}, "guest_Voronoi_volume_A3": 11.3, "largest_move_of_the_host_A": 0.02, "guest_Bader_charge_e": 0.1}}], "at_the_boundary": [{"form": "in place of Cu, 1.1 Å from the plane", "such_places_per_nm2": 7.59, "r²SCAN": {"site_without_the_guest": {"neighbours": "10 Cu at a mean 2.48 Å", "Voronoi_volume_A3": 11.9}, "guest_to_neighbours_A": {"Cu": [2.27, 2.36, 2.39, 2.39, 2.4, 2.43, 2.53, 2.53, 2.64, 2.65]}, "guest_Voronoi_volume_A3": 11.5, "largest_move_of_the_host_A": 0.08, "guest_Bader_charge_e": 0.18, "segregation_energy_eV": -0.33}}, {"form": "in place of Cu, on the plane (the tightest site)", "such_places_per_nm2": 3.79, "r²SCAN": {"site_without_the_guest": {"neighbours": "10 Cu at a mean 2.42 Å", "Voronoi_volume_A3": 10.8}, "guest_to_neighbours_A": {"Cu": [2.34, 2.34, 2.36, 2.36, 2.36, 2.36, 2.43, 2.44, 2.51, 2.51]}, "guest_Voronoi_volume_A3": 10.5, "largest_move_of_the_host_A": 0.04, "guest_Bader_charge_e": 0.2, "segregation_energy_eV": -0.32}}, {"form": "in place of Cu, 2.2 Å from the plane", "such_places_per_nm2": 7.59, "r²SCAN": {"site_without_the_guest": {"neighbours": "12 Cu at a mean 2.58 Å", "Voronoi_volume_A3": 11.9}, "guest_to_neighbours_A": {"Cu": [2.34, 2.4, 2.41, 2.49, 2.5, 2.5, 2.53, 2.54, 2.54, 2.54]}, "guest_Voronoi_volume_A3": 11.7, "largest_move_of_the_host_A": 0.21, "guest_Bader_charge_e": 0.13, "segregation_energy_eV": -0.06}}, {"form": "in place of Cu, 2.7 Å from the plane", "such_places_per_nm2": 7.59, "r²SCAN": {"site_without_the_guest": {"neighbours": "12 Cu at a mean 2.55 Å", "Voronoi_volume_A3": 11.6}, "guest_to_neighbours_A": {"Cu": [2.38, 2.38, 2.46, 2.46, 2.47, 2.48, 2.53, 2.53, 2.55, 2.56, 2.56]}, "guest_Voronoi_volume_A3": 11.4, "largest_move_of_the_host_A": 0.22, "guest_Bader_charge_e": 0.15, "segregation_energy_eV": -0.04}}, {"form": "interstitial, on the plane", "such_places_per_nm2": 3.79, "r²SCAN": {"nearest_site_of_the_clean_cell_A": 1.91, "guest_to_neighbours_A": {"Cu": [2.28, 2.28, 2.32, 2.32, 2.32, 2.32, 2.33, 2.46, 2.47, 2.69]}, "guest_Voronoi_volume_A3": 10.0, "largest_move_of_the_host_A": 0.38, "guest_Bader_charge_e": 0.28, "segregation_energy_eV": -0.04}}, {"form": "on a site of Cu, whose atom it has pushed into a hole, 1.1 Å from the plane", "such_places_per_nm2": 7.59, "r²SCAN": {"site_without_the_guest": {"neighbours": "10 Cu at a mean 2.48 Å", "Voronoi_volume_A3": 11.9}, "guest_to_neighbours_A": {"Cu": [2.3, 2.31, 2.33, 2.34, 2.39, 2.41, 2.43, 2.49, 2.54, 2.85]}, "guest_Voronoi_volume_A3": 11.1, "largest_move_of_the_host_but_for_the_pushed_atom_A": 0.57, "guest_Bader_charge_e": 0.24, "segregation_energy_eV": -0.04}}, {"form": "in place of Cu, on the plane (the roomiest site)", "such_places_per_nm2": 3.79, "r²SCAN": {"site_without_the_guest": {"neighbours": "14 Cu at a mean 2.78 Å", "Voronoi_volume_A3": 14.5}, "guest_off_that_site_A": 0.42, "guest_to_neighbours_A": {"Cu": [2.5, 2.5, 2.54, 2.54, 2.61, 2.62, 2.62, 2.65, 2.7, 2.71]}, "guest_Voronoi_volume_A3": 13.9, "largest_move_of_the_host_A": 0.16, "guest_Bader_charge_e": 0.06, "segregation_energy_eV": 0.31}}], "lowest_form": {"segregation_energy_eV": {"r²SCAN": -0.33, "PBEsol": -0.33, "RPBE": -0.31}, "agreement": "The methods agree on the sign. In r²SCAN, PBEsol and RPBE the boundary binds the guest. They span 0.02 eV, or 6% of the largest."}, "cohesion": {"method": "The cell is parted at the weakest cut that was found for the clean boundary (others may be as weak) by 13 Å of vacuum, with a dipole correction, and relaxed. The change in the work of separation is the guest's energy on the faces less that in its lowest form at the boundary (Rice and Wang's measure), so a positive one strengthens it and a negative one embrittles it. This is ideal brittle parting, with no plasticity, and it matters only as far as the guest gathers there. r²SCAN relaxed 4 of the potential's forms on the faces.", "lab_check": "This sort passed its lab check, of the sign of a guest's effect on cohesion in metals. Most of those measurements are loose, and the size of the change is unchecked.", "with_the_guest_in_its_lowest_form_on_or_just_under_either_face": {"form": "added, 0.3 Å beyond the outermost plane of a face", "r²SCAN": {"guest_to_neighbours_A": {"Cu": [2.36, 2.37, 2.38, 2.39, 2.41, 2.42]}, "largest_move_of_the_host_A": 0.17, "guest_Bader_charge_e": 0.08, "change_in_work_function_eV": 0.17, "segregation_energy_eV": -0.46}, "change_in_work_of_separation_eV_per_guest": {"r²SCAN": -0.13, "PBEsol": -0.05, "RPBE": 0.01}, "at_this_coverage": {"r²SCAN": {"J_m2": -0.03, "percent_of_the_clean_work": -0.9}}, "agreement": "In r²SCAN it lowers the work of separation of the boundary. In PBEsol and RPBE the value is within 0.05 eV of zero. They span 0.14 eV, or 108% of the largest."}, "with_the_guest_left_where_that_cut_finds_it": {"form": "in place of Cu, in the outermost plane of a face", "r²SCAN": {"site_without_the_guest": {"neighbours": "6 Cu at a mean 2.46 Å"}, "guest_to_neighbours_A": {"Cu": [2.37, 2.37, 2.39, 2.41, 2.41, 2.42]}, "largest_move_of_the_host_A": 0.1, "guest_Bader_charge_e": 0.1, "change_in_work_function_eV": 0.09, "segregation_energy_eV": -0.33}, "change_in_work_of_separation_eV_per_guest": {"r²SCAN": 0.0, "PBEsol": 0.05, "RPBE": 0.12}, "at_this_coverage": {"r²SCAN": {"J_m2": 0.0, "percent_of_the_clean_work": 0.0}}, "agreement": "In RPBE it raises the work of this parting, which isn't the easiest. In r²SCAN and PBEsol the value is within 0.05 eV of zero. They span 0.12 eV, or 100% of the largest."}}, "structure": {"about": "The lowest form at the boundary, relaxed in r²SCAN, in Å, from the guest outwards. The boundary is normal to z.", "cell": [[5.363, -7.371, 0.0], [5.363, 7.371, 0.0], [0.0, 0.0, 23.923]], "atoms": "Si 0.00 0.00 0.00; Cu 0.00 -0.05 2.27; Cu 0.00 -2.14 -0.98; Cu -1.79 -0.46 -1.52; Cu 1.79 -0.46 -1.52; Cu 0.00 2.10 1.17; Cu 0.00 1.35 -2.02; Cu -1.80 1.74 -0.35; Cu 1.81 1.74 -0.34; Cu 1.80 -1.59 1.10; Cu -1.79 -1.60 1.12; Cu 0.00 -0.86 -3.27; Cu -3.64 -0.03 0.03; Cu 3.64 -0.03 0.03; Cu 0.00 3.61 -0.66; Cu 0.00 -3.47 1.20; Cu -1.79 1.76 2.72; Cu 1.79 1.76 2.72; Cu 0.00 -2.16 3.40; Cu 1.79 0.90 -3.71; Cu -1.79 0.90 -3.71; Cu -1.79 -2.57 -2.84; Cu 1.79 -2.57 -2.85; Cu -1.79 -3.78 -0.67; Cu 1.79 -3.78 -0.67; Cu -3.56 -0.03 2.34; Cu 3.56 -0.03 2.34; Cu 3.58 -2.16 -1.02; Cu -3.58 -2.16 -1.02; Cu -3.58 2.11 1.18; Cu -1.77 -0.46 3.92; Cu 1.79 3.10 -2.43; Cu 1.78 -0.46 3.92; Cu -1.79 3.10 -2.43; Cu 3.59 2.11 1.19; Cu -3.58 1.36 -2.03; Cu 3.58 1.36 -2.03; Cu 1.80 3.92 1.18; Cu -1.80 3.92 1.18; Cu 0.00 1.34 4.37; Cu 0.00 3.59 3.02; Cu 0.00 -4.26 -2.43; Cu -3.57 -0.86 -3.26; Cu 3.57 -0.85 -3.26; Cu 0.00 2.64 -4.17; Cu -1.78 -3.77 3.04; Cu 1.78 -3.78 3.04; Cu 3.57 -2.16 3.37; Cu -3.57 -2.16 3.38; Cu 0.00 0.45 -5.43; Cu 1.79 -1.28 -5.00; Cu -1.79 -1.27 -5.00; Cu 0.00 -3.00 -4.60; Cu 0.00 4.79 -2.85; Cu 0.00 -5.60 -0.36; Cu 0.00 -0.85 5.63; Cu 3.57 1.36 4.39; Cu -3.57 1.35 4.39; Cu 0.00 5.75 1.25; Cu 1.78 3.10 4.80; Cu -1.79 3.10 4.80; Cu 1.79 -2.57 5.21; Cu -1.79 -2.57 5.21; Cu 0.00 -5.63 2.72; Cu 1.78 0.90 6.08; Cu -1.79 0.90 6.08; Cu 0.00 -4.28 4.80; Cu 3.57 0.45 -5.43; Cu -3.58 0.45 -5.43; Cu 1.78 2.20 -5.89; Cu -1.79 2.20 -5.89; Cu 1.79 -4.72 -4.18; Cu -1.79 -4.72 -4.17; Cu 1.78 4.37 -4.60; Cu -1.79 4.37 -4.60; Cu 3.57 -0.86 5.62; Cu -3.58 -0.86 5.62; Cu -0.01 -1.70 -6.76; Cu 0.00 2.64 6.53; Cu 0.00 4.80 5.20; Cu 0.00 6.92 -1.59; Cu 1.78 0.00 -7.17; Cu -1.79 0.00 -7.17; Cu 1.78 -3.42 -6.34; Cu -1.79 -3.42 -6.35; Cu 0.00 -6.47 -3.72; Cu -0.01 3.95 -6.34; Cu 0.00 -3.00 6.96; Cu 1.78 -1.28 7.37; Cu -1.79 -1.28 7.37; Cu -0.01 1.74 -7.57; Cu -0.01 0.45 7.79; Cu 3.57 -1.70 -6.76; Cu -3.58 -1.70 -6.76; Cu -0.01 -5.17 -5.89; Cu 0.00 6.10 -5.00; Cu 0.00 6.91 3.91; Cu 1.79 -4.73 6.53; Cu -1.79 -4.73 6.54; Cu 1.78 4.37 6.96; Cu -1.79 4.37 6.96; Cu 3.57 1.74 -7.58; Cu -3.58 1.74 -7.58; Cu 3.57 0.45 7.79; Cu -3.58 0.45 7.79; Cu 1.78 2.20 8.25; Cu -1.79 2.20 8.25; Cu 0.00 -6.48 6.08; Cu -0.01 -3.81 -8.05; Cu -0.01 -0.50 -8.93; Cu 5.36 0.00 -7.17; Cu 1.78 3.56 -8.05; Cu -1.80 3.56 -8.05; Cu 1.78 -2.11 -8.59; Cu -1.80 -2.11 -8.59; Cu -0.01 -1.70 9.12; Cu 1.78 1.35 -9.25; Cu -1.80 1.35 -9.25; Cu 1.78 -3.42 8.71; Cu -1.80 -3.42 8.71; Cu 0.00 6.09 7.36; Cu -0.01 3.95 8.71; Cu 3.57 -0.50 -8.93; Cu -3.58 -0.50 -8.93; Cu 1.78 0.00 9.53; Cu -1.80 0.00 9.53; Cu -0.01 -5.17 8.25; Cu 3.57 -1.70 9.12; Cu -3.58 -1.70 9.12; Cu -0.01 5.26 -8.58; Cu -0.01 1.74 9.94; Cu -0.01 3.13 -9.63; Cu 1.78 -4.24 -9.63; Cu -1.80 -4.24 -9.63; Cu 3.57 1.74 9.94; Cu -3.58 1.74 9.94; Cu -0.01 0.99 -10.78; Cu 5.36 0.00 9.53; Cu 1.78 -0.82 -10.78; Cu -1.80 -0.82 -10.78; Cu -0.01 -6.03 -9.25; Cu -0.01 -3.82 10.41; Cu -0.01 -2.67 -10.78; Cu 1.78 3.56 10.41; Cu -1.79 3.56 10.41; Cu 1.78 -2.11 10.95; Cu -1.80 -2.11 10.95; Cu -0.01 -0.50 11.29; Cu 3.57 0.99 -10.78; Cu -3.58 0.99 -10.78; Cu 1.78 1.35 11.61; Cu -1.80 1.35 11.61; Cu 3.57 -0.50 11.29; Cu -3.58 -0.50 11.29; Cu 1.78 4.70 -10.78; Cu -1.80 4.70 -10.78; Cu -0.01 5.26 10.94; Cu -0.01 3.13 -11.93; Cu -0.01 6.55 -10.78; Cu 1.78 -4.24 -11.93; Cu -1.80 -4.24 -11.93; Cu -0.01 -6.03 11.61"}, "run_times": ["relaxations with the learned potential PET-MAD, which propose the guest's sites, 3 runs (108 to 162 atoms): 118 to 283 s each on 16 vCPUs (Intel Xeon).", "r²SCAN relaxation, 14 runs (108 to 163 atoms): 94 to 444 s each on 8 vCPUs (AMD EPYC, Intel Xeon).", "r²SCAN single point, with a search for lower electronic states, in the DFT code, 2 runs (108 atoms): 354 to 399 s each on 16 vCPUs (AMD EPYC).", "PBEsol stresses of the perfect crystal, for its lattice, in the DFT code (1 atoms): 4 s on 16 vCPUs (AMD EPYC).", "PBEsol single point, with a search for lower electronic states, in the DFT code, 2 runs (108 atoms): 319 to 565 s each on 8 vCPUs (AMD EPYC).", "RPBE stresses of the perfect crystal, for its lattice, in the DFT code (1 atoms): 5 s on 16 vCPUs (AMD EPYC).", "RPBE single point, with a search for lower electronic states, in the DFT code, 2 runs (108 atoms): 466 to 529 s each on 8 vCPUs (AMD EPYC).", "r²SCAN single point, with a search for lower electronic states, in the DFT code, 2 runs (162 atoms): 61 to 83 s each on one H200.", "r²SCAN single point, with a search for lower electronic states, in the DFT code, 9 runs (162 to 163 atoms): 54 to 85 s each on one H100.", "PBEsol single point, with a search for lower electronic states, in the DFT code, 2 runs (162 atoms): 546 to 726 s each on 16 vCPUs (AMD EPYC, Intel Xeon).", "RPBE single point, with a search for lower electronic states, in the DFT code, 2 runs (162 atoms): 647 to 969 s each on 16 vCPUs (Intel Xeon).", "r²SCAN relaxation (162 atoms): 13 s on one H200.", "r²SCAN relaxation, 3 runs (162 to 163 atoms): 13 to 16 s each on one H100.", "r²SCAN relaxation, 2 runs (162 atoms): 400 to 707 s each on 16 vCPUs (Intel Xeon).", "PBEsol single point, with a search for lower electronic states, in the DFT code, 2 runs (162 to 163 atoms): 32 to 35 s each on one H100.", "PBEsol single point, with a search for lower electronic states, in the DFT code (162 atoms): 30 s on one H200.", "RPBE single point, with a search for lower electronic states, in the DFT code, 2 runs (162 to 163 atoms): 41 to 43 s each on one H100.", "RPBE single point, with a search for lower electronic states, in the DFT code (162 atoms): 32 s on one H200."]}